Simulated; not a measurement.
{"material": "R-3m HgIn(01-12) on R-3m RbDyS₂(10-14)", "family": "metals on semiconductors and insulators", "design": {"substrate": "RbDyS2", "film": "HgIn", "fit": 1}, "method": "One abrupt interface between two stoichiometric slabs in vacuum, at 0 K, with the film strained to the substrate. Indices are on the axes of each space group's standard setting. Each crystal was relaxed beforehand in r²SCAN+rVV10 in VASP. The learned potential PET-MAD ranked its faces and endings, and with D3 chose the arrangement, and but for magnetic metals and some other magnets set the film's thinning and inner displacements and each slab's far face, which DFT holds as they are. r²SCAN+rVV10 in our DFT code (PAW, 480 eV, dipole correction) relaxed up to 6 Å on each side of the interface, and the same atoms of each slab alone, for up to three pairs of endings. The values are those of the pair with the highest work of separation less the cost of its two cuts, which is the potential's less what the bare slabs gain in DFT. Band edges are those of the unstrained bulk crystals in HSE06, plus any spin–orbit shift from r²SCAN in VASP, lined up by the atoms' potentials in each slab's middle, and followed to the interface along any field there.", "check_against_measurements": {"summary": "The barriers were compared with published measurements on 249 pairs, whatever face was measured and with a pair's two barriers related by its measured gap, and were 0.45 eV off for electrons and 0.53 for holes (root mean square), with the largest misses on wide gaps. Their differences between two substrates under one metal beat predicting none, though for electrons only narrowly without the gaps of over 5 eV, but those between two metals on one substrate didn't: they were 0.44 eV off against 0.38, though 70% of those measured at 0.2 eV or more had the right sign. The works were compared with those of 62 pairs, mostly from liquid drops on ceramics or glass and then raised by 28% (the median by which the solid metals' calculated surface energies exceed their liquids' measured surface tensions), and were 0.76 J/m² too high on average, most of all on nitrides, SiC and diamond, and their differences were worse than predicting none (1.04 against 0.54 J/m²). The dipole is unchecked. Where two metals' barriers were calculated to differ by 0.65 eV or more, the measured difference was typically a third of that, so a ranking of metals is the calculation's, and may not hold in real contacts. The 25 electron barriers that were calculated at 0.6 eV or less, with 1.5 eV or more for holes, were 0.5 eV too low on average. About a fifth of the library was added after this comparison: most of its magnets, ordered alloys and semimetals, every crystal of over 24 atoms, and those with Pr, Nd or a noble gas. Eleven electron barriers with those metals, seven of them Cr's, were then 0.77 eV off, or 0.43 without Cr on BN, which was 2.2 eV too low. Three more were stopped unfinished.", "properties": {"electron barrier": {"bar": "missed, with an error in a change of substrate of 0.63 eV, against a bar of 0.40 and 1.31 for predicting no change", "least_change_taken_as_resolved": "0.65 eV"}, "hole barrier": {"bar": "missed, with an error in a change of substrate of 0.80 eV, against a bar of 0.40 and 1.71 for predicting no change", "least_change_taken_as_resolved": "0.8 eV"}}, "failed": {"a barrier's change between two metals on one substrate": "an error of 0.44 eV, against a bar of 0.40 and 0.38 for predicting no change", "work of separation": "an error in a change of 1.04 J/m², against a bar of 0.45 and 0.54 for predicting no change"}}, "known_limit": "Against measurements of liquid metals on crystals with a gap, this method's works of separation did worse than predicting no change. They are those of ideal, clean faces, and can be many times the measured ones, above all on diamond, SiC and nitrides. Where our DFT code holds a lanthanide's 4f shell in the core, it uses pslibrary's PAW files with an added f projector. That projector was set by agreement with VASP, so a repeat in VASP isn't wholly independent.", "warnings": ["The 4f electrons of Dy are held in the core, as for a trivalent atom, by pslibrary's PAW files with an added f projector that was set by agreement with VASP.", "Nothing tests how far the two crystals would react in time, or whether this interface could be grown. Other faces, endings or oxygen contents can give very different values."], "caution": "Some of these results are doubtful; see the notes after them.", "substrate": {"formula": "RbDyS2", "space_group": "R-3m", "lattice_lengths_A": [4.041, 4.041, 22.827], "face": "(10-14)", "cells_in_the_ending": 1, "outer_planes_before_relaxing": "RbDyS, S at 0.5 Å, RbDyS at 3.1 Å", "on_the_relaxed_bare_face": "each element's outermost atom lies at a depth of 0.0 Å for Rb, 0.1 Å for S and 0.5 Å for Dy", "hse06_gap_eV": 3.14, "r2scan_rvv10_gap_without_spin_orbit_coupling_eV": 2.6, "spin_orbit_coupling_included": true, "bare_ionisation_energy_eV": 5.16, "bare_electron_affinity_eV": 2.02}, "film": {"formula": "HgIn", "space_group": "R-3m", "lattice_lengths_A": [3.67, 3.67, 12.975], "face": "(01-12)", "cells_in_the_ending": 1, "outer_planes_before_relaxing": "HgIn, HgIn at 2.9 Å", "on_the_relaxed_bare_face": "each element's outermost atom lies at a depth of 0.0 Å for Hg and 0.3 Å for In", "note": "The lattice lengths are the unstrained crystal's, and the bare levels the strained film's.", "bare_work_function_eV": 4.0}, "fit": "6 cells of HgIn(01-12) on 3 of RbDyS₂(10-14), with [01-1-1] along [3-2-1-1], in 108.2 Å² and 144 atoms; the film is strained by +1.9% and +0.2% in the plane and −1.0% along its normal", "values": {"electron_barrier_eV": 0.86, "hole_barrier_eV": 2.28, "work_of_separation_J_per_m2": 0.52, "shortest_distance_across_A": 2.71, "interface_dipole_eV": 1.12}, "standard_errors": {}, "definitions": {"electron_barrier_eV": "The substrate's conduction edge less the Fermi level.", "hole_barrier_eV": "The Fermi level less the substrate's valence edge.", "work_of_separation_J_per_m2": "The energy to part the interface into two relaxed slabs, with the film still strained.", "shortest_distance_across_A": "The shortest distance between an atom of the substrate and one of the film.", "interface_dipole_eV": "How far joining raises the film's levels against the substrate's, from where a common vacuum level puts them."}, "search": ["the learned potential PET-MAD, with D3's dispersion, relaxed 32 placings, and has a work of separation of 0.50 J/m² for this one", "RbDyS₂ ends, before relaxing and in one cell of its face, in RbDyS, S at 0.5 Å, RbDyS at 3.1 Å", "HgIn ends, before relaxing and in one cell of its face, in HgIn, HgIn at 2.9 Å", "the potential has no spin, and was given Y in place of Dy"], "other_endings": [], "bonding": "shortest distance across 2.71 Å (In–S, the film's atom first); contacts within 1.17 times their covalent radii and 0.7 Å of both atoms' shortest: In–S 1.8 per nm² at 2.71–2.75 Å, Hg–Dy 2.8 per nm² at 3.28–3.41 Å, Hg–Rb 4.6 per nm² at 3.56–3.93 Å, In–Rb 1.8 per nm² at 3.65–3.67 Å", "structure": {"cell_A": [[4.041, 8.926, 0.0], [-8.083, 8.926, 0.0], [0.0, 0.0, 46.08]], "symbols": "S Rb Dy S S Rb Dy S S Rb Dy S S Rb Dy S S Rb Dy S S Rb Dy S S Rb Dy S S Rb Dy S S Rb Dy S S Rb Dy S S Rb Dy S S Rb Dy S S Rb Dy S S Rb Dy S S Rb Dy S S Rb Dy S S Rb Dy S S Rb Dy S S Rb Dy S S Rb Dy S S Rb Dy S Hg In Hg In Hg In Hg In Hg In Hg In Hg In Hg In Hg In Hg In Hg In Hg In Hg In Hg In Hg In Hg In Hg In Hg In Hg In Hg In Hg In Hg In Hg In Hg In Hg In Hg In Hg In Hg In Hg In Hg In", "substrate_atoms": 84, "positions_from_the_learned_potential_A": [[-2.02, 9.46, 6.72], [-4.04, 15.71, 6.68], [-4.04, 11.18, 7.16], [-2.02, 13.1, 7.15], [-4.04, 11.28, 9.8], [-6.06, 8.65, 9.9], [-2.02, 13.19, 9.9], [-4.04, 6.1, 10.12], [-2.02, 13.13, 12.69], [-4.04, 10.53, 12.91], [-4.04, 15.0, 12.91], [-6.06, 7.93, 13.14], [-4.04, 14.96, 15.67], [-2.02, 12.36, 15.9], [-6.06, 7.9, 15.9], [-0.0, 9.76, 16.12], [-6.06, 7.87, 18.65], [-4.04, 14.19, 18.88], [-4.04, 9.73, 18.88], [-2.02, 11.59, 19.1], [-4.05, 9.69, 21.68], [-6.05, 7.13, 21.85], [-2.02, 11.53, 21.86], [-4.04, 4.5, 22.05], [-2.01, 11.58, 24.6], [-4.03, 9.02, 25.2], [-4.03, 13.39, 24.72], [-2.04, 15.27, 25.0], [-6.06, 9.46, 6.72], [0.01, 6.78, 6.68], [-0.0, 2.26, 7.16], [-6.06, 13.1, 7.15], [0.0, 2.36, 9.8], [2.02, 8.65, 9.9], [-6.06, 13.19, 9.9], [-4.04, 15.03, 10.12], [-6.06, 13.13, 12.69], [0.0, 1.61, 12.91], [-0.0, 6.07, 12.91], [2.02, 7.93, 13.14], [0.0, 6.04, 15.67], [-6.06, 12.36, 15.9], [2.02, 7.9, 15.9], [-4.04, 9.76, 16.12], [2.02, 7.87, 18.65], [-0.0, 5.27, 18.88], [0.0, 0.8, 18.88], [-6.06, 11.59, 19.1], [-0.0, 0.76, 21.67], [2.02, 7.12, 21.85], [-6.07, 11.54, 21.86], [-4.05, 13.43, 22.05], [-6.09, 11.59, 24.65], [0.0, 0.07, 25.0], [-0.04, 4.57, 24.73], [2.05, 6.33, 24.99], [2.02, 9.46, 6.72], [-4.04, 6.78, 6.68], [-0.0, 11.18, 7.16], [-2.02, 4.17, 7.15], [0.0, 11.28, 9.8], [-2.02, 8.65, 9.9], [-2.02, 4.27, 9.9], [-0.0, 6.1, 10.12], [-2.02, 4.21, 12.69], [-0.0, 10.53, 12.91], [-4.04, 6.07, 12.91], [-2.02, 7.93, 13.14], [-4.04, 6.04, 15.67], [-2.02, 3.44, 15.9], [-2.02, 7.9, 15.9], [-0.0, 0.84, 16.12], [-2.02, 7.87, 18.65], [-4.04, 5.27, 18.88], [-0.0, 9.73, 18.88], [-2.02, 2.67, 19.1], [0.01, 9.69, 21.68], [-2.03, 7.12, 21.85], [-2.02, 2.61, 21.85], [-0.0, 4.5, 22.05], [-2.01, 2.65, 24.65], [-0.02, 9.01, 25.11], [-4.02, 4.53, 24.73], [-2.05, 6.33, 24.97], [-6.79, 7.63, 39.4], [-4.09, 9.12, 39.11], [-3.4, 10.51, 36.49], [-6.12, 8.99, 36.41], [-5.63, 10.05, 33.69], [-4.95, 7.07, 33.69], [-4.68, 8.31, 31.04], [-5.46, 11.28, 30.9], [-3.52, 12.46, 27.79], [-3.37, 9.78, 28.86], [-4.77, 12.1, 39.4], [-2.07, 13.58, 39.11], [-5.42, 6.04, 36.49], [-4.1, 13.46, 36.41], [-3.6, 14.51, 33.69], [-2.93, 11.54, 33.69], [-2.73, 12.63, 30.79], [-3.33, 15.56, 30.78], [-6.44, 9.09, 28.18], [-2.31, 15.17, 27.63], [-1.4, 10.61, 39.4], [-2.74, 3.17, 39.11], [-2.05, 4.56, 36.49], [-0.73, 11.97, 36.41], [-0.24, 13.02, 33.69], [0.44, 10.05, 33.69], [0.97, 11.49, 30.49], [-4.22, 5.3, 30.97], [-3.47, 6.7, 28.22], [-1.67, 2.73, 27.56], [-3.42, 6.14, 39.4], [-0.72, 7.63, 39.11], [-0.03, 9.02, 36.49], [-2.75, 7.51, 36.41], [-2.26, 8.56, 33.69], [-1.58, 5.59, 33.69], [-1.38, 6.44, 30.89], [-1.44, 9.93, 31.22], [-0.4, 12.61, 27.85], [-0.7, 8.31, 28.66], [1.97, 9.12, 39.4], [0.62, 1.68, 39.11], [1.31, 3.07, 36.49], [-1.4, 1.56, 36.41], [-0.91, 2.61, 33.69], [3.8, 8.56, 33.69], [0.04, 0.62, 30.79], [-0.35, 3.58, 30.91], [-0.59, 5.46, 27.92], [-6.55, 11.97, 27.69], [-0.05, 4.66, 39.4], [2.64, 6.14, 39.11], [3.33, 7.53, 36.49], [0.62, 6.02, 36.41], [1.11, 7.07, 33.69], [1.78, 4.1, 33.69], [2.05, 5.36, 30.69], [1.39, 8.28, 31.05], [2.26, 8.88, 28.16], [2.44, 6.06, 27.66]], "relaxed_positions_A": [[-2.02, 9.46, 6.72], [-4.04, 15.71, 6.68], [-4.04, 11.18, 7.16], [-2.02, 13.1, 7.15], [-4.04, 11.28, 9.8], [-6.06, 8.65, 9.9], [-2.02, 13.19, 9.9], [-4.04, 6.1, 10.12], [-2.02, 13.13, 12.69], [-4.04, 10.53, 12.91], [-4.04, 15.0, 12.91], [-6.06, 7.93, 13.14], [-4.04, 14.96, 15.67], [-2.02, 12.36, 15.9], [-6.06, 7.9, 15.9], [0.0, 9.76, 16.12], [-6.06, 7.87, 18.65], [-4.04, 14.19, 18.88], [-4.04, 9.73, 18.88], [-2.02, 11.59, 19.1], [-4.06, 9.69, 21.66], [-6.06, 7.13, 21.86], [-2.02, 11.53, 21.86], [-4.05, 4.5, 22.05], [-2.02, 11.58, 24.57], [-4.05, 9.02, 25.14], [-4.03, 13.4, 24.69], [-2.04, 15.26, 25.01], [-6.06, 9.46, 6.72], [0.01, 6.78, 6.68], [-0.0, 2.26, 7.16], [-6.06, 13.1, 7.15], [0.0, 2.36, 9.8], [2.02, 8.65, 9.9], [-6.06, 13.19, 9.9], [-4.04, 15.03, 10.12], [-6.06, 13.13, 12.69], [0.0, 1.61, 12.91], [0.0, 6.07, 12.91], [2.02, 7.93, 13.14], [0.0, 6.04, 15.67], [-6.06, 12.36, 15.9], [2.02, 7.9, 15.9], [-4.04, 9.76, 16.12], [2.02, 7.87, 18.65], [0.0, 5.27, 18.88], [0.0, 0.8, 18.88], [-6.06, 11.59, 19.1], [-0.01, 0.77, 21.65], [2.02, 7.13, 21.85], [-6.07, 11.53, 21.85], [-4.05, 13.42, 22.03], [-6.1, 11.59, 24.63], [-0.01, 0.08, 25.02], [-0.05, 4.59, 24.7], [2.05, 6.32, 24.96], [2.02, 9.46, 6.72], [-4.04, 6.78, 6.68], [-0.0, 11.18, 7.16], [-2.02, 4.17, 7.15], [0.0, 11.28, 9.8], [-2.02, 8.65, 9.9], [-2.02, 4.27, 9.9], [-0.0, 6.1, 10.12], [-2.02, 4.21, 12.69], [0.0, 10.53, 12.91], [-4.04, 6.07, 12.91], [-2.02, 7.93, 13.14], [-4.04, 6.04, 15.67], [-2.02, 3.44, 15.9], [-2.02, 7.9, 15.9], [0.0, 0.84, 16.12], [-2.02, 7.87, 18.65], [-4.04, 5.27, 18.88], [0.0, 9.73, 18.88], [-2.02, 2.67, 19.1], [0.01, 9.69, 21.66], [-2.03, 7.14, 21.86], [-2.03, 2.61, 21.85], [-0.01, 4.5, 22.04], [-2.02, 2.66, 24.62], [-0.02, 9.03, 25.13], [-4.03, 4.53, 24.73], [-2.06, 6.33, 24.97], [-6.82, 7.58, 39.37], [-4.13, 9.06, 39.08], [-3.43, 10.45, 36.46], [-6.15, 8.94, 36.38], [-5.66, 9.99, 33.66], [-4.99, 7.02, 33.66], [-4.49, 8.25, 31.02], [-5.48, 11.24, 30.94], [-3.52, 12.44, 27.78], [-3.37, 9.69, 28.68], [-4.8, 12.04, 39.37], [-2.1, 13.53, 39.08], [-5.46, 5.99, 36.46], [-4.13, 13.4, 36.38], [-3.64, 14.46, 33.66], [-2.96, 11.48, 33.66], [-2.76, 12.61, 30.73], [-3.17, 15.61, 30.89], [-6.44, 9.1, 28.25], [-2.36, 15.17, 27.7], [-1.43, 10.55, 39.37], [-2.78, 3.11, 39.08], [-2.09, 4.5, 36.46], [-0.76, 11.91, 36.38], [-0.27, 12.97, 33.66], [0.4, 9.99, 33.66], [0.96, 11.3, 30.56], [-4.16, 5.16, 30.91], [-3.44, 6.6, 28.12], [-1.71, 2.82, 27.71], [-3.45, 6.09, 39.37], [-0.76, 7.58, 39.08], [-0.07, 8.96, 36.46], [-2.78, 7.45, 36.38], [-2.29, 8.51, 33.66], [-1.62, 5.53, 33.66], [-1.44, 6.59, 30.95], [-1.59, 9.89, 31.2], [-0.5, 12.51, 27.85], [-0.6, 8.32, 28.67], [1.93, 9.06, 39.37], [0.59, 1.62, 39.08], [1.28, 3.01, 36.46], [-1.43, 1.5, 36.38], [-0.94, 2.55, 33.66], [3.77, 8.51, 33.66], [0.04, 0.72, 30.82], [-0.46, 3.74, 30.88], [-0.52, 5.47, 27.96], [-6.45, 11.91, 27.56], [-0.09, 4.6, 39.37], [2.61, 6.09, 39.08], [3.3, 7.48, 36.46], [0.59, 5.96, 36.38], [1.08, 7.02, 33.66], [1.75, 4.04, 33.66], [2.19, 5.3, 30.72], [1.48, 8.21, 31.06], [2.34, 8.95, 28.15], [2.46, 6.1, 27.67]], "largest_force_eV_per_A": 0.064}, "notes_on_the_results": {"warnings": ["The joined cell has rearranged, moving an atom of Hg in HgIn by 2.3 Å, and another search could end elsewhere."]}, "run_times": ["structure search with the learned potential PET-MAD and D3 (144 atoms): 170 s on 16 vCPUs (AMD EPYC).", "r²SCAN+rVV10 potentials and edges of a bulk crystal in our DFT code (4 atoms): 4 s on 16 vCPUs (AMD EPYC).", "HSE06 band edges of a bulk crystal in our DFT code (4 atoms): 16 s on 16 vCPUs (AMD EPYC).", "r²SCAN+rVV10 relaxation of a slab in our DFT code, 3 runs (60 to 144 atoms): 101 to 378 s each on 16 vCPUs (AMD EPYC, Intel Xeon).", "r²SCAN+rVV10 single point of a slab in our DFT code (144 atoms): 228 s on 60 vCPUs (Intel Xeon).", "r²SCAN+rVV10 single point of a slab in our DFT code, 2 runs (60 to 84 atoms): 142 to 230 s each on 16 vCPUs (Intel Xeon)."]}